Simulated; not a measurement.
{"material": "Fm-3m ZrC(100) on F-43m ZnS(100)", "family": "metals on semiconductors and insulators", "design": {"substrate": "ZnS", "film": "ZrC", "fit": 1}, "method": "One abrupt interface between two stoichiometric slabs in vacuum, at 0 K, with the film strained to the substrate. Indices are on the axes of each space group's standard setting. Each crystal was relaxed beforehand in r²SCAN+rVV10 in VASP. The learned potential PET-MAD ranked its faces and endings, and with D3 chose the arrangement, and but for magnetic metals and some other magnets set the film's thinning and inner displacements and each slab's far face, which DFT holds as they are. r²SCAN+rVV10 in our DFT code (PAW, 480 eV, dipole correction) relaxed up to 6 Å on each side of the interface, and the same atoms of each slab alone, for up to three pairs of endings. The values are those of the pair with the highest work of separation less the cost of its two cuts, which is the potential's less what the bare slabs gain in DFT. Band edges are those of the unstrained bulk crystals in HSE06, plus any spin–orbit shift from r²SCAN in VASP, lined up by the atoms' potentials in each slab's middle, and followed to the interface along any field there.", "check_against_measurements": {"summary": "The barriers were compared with published measurements on 249 pairs, whatever face was measured and with a pair's two barriers related by its measured gap, and were 0.45 eV off for electrons and 0.53 for holes (root mean square), with the largest misses on wide gaps. Their differences between two substrates under one metal beat predicting none, though for electrons only narrowly without the gaps of over 5 eV, but those between two metals on one substrate didn't: they were 0.44 eV off against 0.38, though 70% of those measured at 0.2 eV or more had the right sign. The works were compared with those of 62 pairs, mostly from liquid drops on ceramics or glass and then raised by 28% (the median by which the solid metals' calculated surface energies exceed their liquids' measured surface tensions), and were 0.76 J/m² too high on average, most of all on nitrides, SiC and diamond, and their differences were worse than predicting none (1.04 against 0.54 J/m²). The dipole is unchecked. Where two metals' barriers were calculated to differ by 0.65 eV or more, the measured difference was typically a third of that, so a ranking of metals is the calculation's, and may not hold in real contacts. The 25 electron barriers that were calculated at 0.6 eV or less, with 1.5 eV or more for holes, were 0.5 eV too low on average. About a fifth of the library was added after this comparison: most of its magnets, ordered alloys and semimetals, every crystal of over 24 atoms, and those with Pr, Nd or a noble gas. Eleven electron barriers with those metals, seven of them Cr's, were then 0.77 eV off, or 0.43 without Cr on BN, which was 2.2 eV too low. Three more were stopped unfinished.", "properties": {"electron barrier": {"bar": "missed, with an error in a change of substrate of 0.63 eV, against a bar of 0.40 and 1.31 for predicting no change", "least_change_taken_as_resolved": "0.65 eV"}, "hole barrier": {"bar": "missed, with an error in a change of substrate of 0.80 eV, against a bar of 0.40 and 1.71 for predicting no change", "least_change_taken_as_resolved": "0.8 eV"}}, "failed": {"a barrier's change between two metals on one substrate": "an error of 0.44 eV, against a bar of 0.40 and 0.38 for predicting no change", "work of separation": "an error in a change of 1.04 J/m², against a bar of 0.45 and 0.54 for predicting no change"}}, "warnings": ["Nothing tests how far the two crystals would react in time, or whether this interface could be grown. Other faces, endings or oxygen contents can give very different values."], "caution": "Some of these results are doubtful; see the notes after them.", "substrate": {"formula": "ZnS", "space_group": "F-43m", "lattice_lengths_A": [5.37, 5.37, 5.37], "face": "(100)", "cells_in_the_ending": 2, "outer_planes_before_relaxing": "Zn, S₂ at 1.3 Å, Zn₂ at 2.7 Å", "on_the_relaxed_bare_face": "each element's outermost atom lies at a depth of 0.0 Å for Zn and 0.2 Å for S", "hse06_gap_eV": 3.4, "r2scan_rvv10_gap_without_spin_orbit_coupling_eV": 2.7, "spin_orbit_coupling_included": true, "bare_ionisation_energy_eV": 6.28, "bare_electron_affinity_eV": 2.88}, "film": {"formula": "ZrC", "space_group": "Fm-3m", "lattice_lengths_A": [4.705, 4.705, 4.705], "face": "(100)", "cells_in_the_ending": 1, "outer_planes_before_relaxing": "ZrC, ZrC at 2.4 Å", "on_the_relaxed_bare_face": "each element's outermost atom lies at a depth of 0.0 Å for C and 0.0 Å for Zr", "note": "The lattice lengths are the unstrained crystal's, and the bare levels the strained film's.", "bare_work_function_eV": 4.11}, "fit": "5 cells of ZrC(100) on 4 of ZnS(100), with [031] along [01-1], in 57.7 Å² and 106 atoms; the film is strained by +2.1% and +2.1% in the plane and −0.7% along its normal", "values": {"electron_barrier_eV": 2.08, "hole_barrier_eV": 1.33, "work_of_separation_J_per_m2": 1.11, "shortest_distance_across_A": 2.01, "interface_dipole_eV": -0.85}, "standard_errors": {}, "definitions": {"electron_barrier_eV": "The substrate's conduction edge less the Fermi level.", "hole_barrier_eV": "The Fermi level less the substrate's valence edge.", "work_of_separation_J_per_m2": "The energy to part the interface into two relaxed slabs, with the film still strained.", "shortest_distance_across_A": "The shortest distance between an atom of the substrate and one of the film.", "interface_dipole_eV": "How far joining raises the film's levels against the substrate's, from where a common vacuum level puts them."}, "search": ["the learned potential PET-MAD, with D3's dispersion, relaxed 32 placings of 2 pairs of endings, and has a work of separation of 1.27 J/m² for this one", "ZnS(100) is made neutral by a partly filled outer plane, and ends, before relaxing and in 2 cells of its face, in Zn, S₂ at 1.3 Å, Zn₂ at 2.7 Å", "ZrC ends, before relaxing and in one cell of its face, in ZrC, ZrC at 2.4 Å"], "other_endings": ["in the same DFT with ZnS ending in S, Zn₂ at 1.3 Å, S₂ at 2.7 Å, which ranks 1.04 J/m² behind: electron barrier 0.17 eV, hole barrier 3.24 eV, dipole −0.74 eV and work of separation 0.37 J/m², with a bare ionisation energy of 8.09 eV for ZnS and Zr–S nearest across (its joined cell's furthest atom, of Zn, moved 0.49 Å; less sure, for charge in r²SCAN's own bands)"], "bonding": "shortest distance across 2.01 Å (C–Zn, the film's atom first); contacts within 1.17 times their covalent radii and 0.7 Å of both atoms' shortest: C–Zn 3.5 per nm² at 2.01–2.02 Å, Zr–S 6.9 per nm² at 2.87–3.09 Å", "structure": {"cell_A": [[0.0, 7.595, 0.0], [-7.595, 0.0, 0.0], [0.0, 0.0, 43.2]], "symbols": "Zn S S Zn Zn S S Zn Zn S S Zn Zn S S Zn Zn S S Zn Zn S S Zn Zn S S Zn Zn S S Zn Zn S S Zn Zn S S Zn Zn S S Zn Zn S S Zn Zn S S Zn Zn S S Zn Zr C Zr C Zr C Zr C Zr C Zr C Zr C Zr C Zr C Zr C Zr C Zr C Zr C Zr C Zr C Zr C Zr C Zr C Zr C Zr C Zr C Zr C Zr C Zr C Zr C", "substrate_atoms": 56, "positions_from_the_learned_potential_A": [[-5.7, 1.9, 7.36], [-0.21, 1.9, 7.56], [-7.39, 5.7, 7.56], [-0.0, 0.0, 8.95], [-0.0, 3.8, 8.95], [-5.7, 3.78, 10.3], [-1.9, 3.82, 10.3], [-5.7, 1.9, 11.66], [-1.9, 1.9, 11.64], [-0.0, 1.9, 12.98], [0.0, 5.7, 12.98], [-3.8, 3.8, 14.32], [0.0, 3.8, 14.32], [-5.7, 3.8, 15.66], [-1.9, 3.8, 15.66], [-5.7, 1.9, 17.01], [-1.9, 1.9, 17.01], [0.0, 1.9, 18.35], [0.0, 5.7, 18.35], [-3.82, 3.8, 19.69], [-7.56, 3.79, 19.69], [-5.7, 3.82, 21.08], [-1.89, 3.75, 20.97], [-2.01, 5.67, 22.23], [-1.74, 1.85, 22.33], [-7.52, 2.18, 23.77], [-0.26, 6.03, 23.74], [-1.03, 4.04, 24.57], [-1.9, 5.7, 7.36], [-4.01, 5.7, 7.56], [-3.59, 1.9, 7.56], [-3.8, 3.8, 8.95], [-3.8, 0.0, 8.95], [-1.9, 7.58, 10.3], [-5.7, 0.02, 10.3], [-1.9, 5.7, 11.66], [-5.7, 5.7, 11.64], [-3.8, 5.7, 12.98], [-3.8, 1.9, 12.98], [0.0, 0.0, 14.32], [-3.8, 0.0, 14.32], [-1.9, 0.0, 15.66], [-5.7, 0.0, 15.66], [-1.9, 5.7, 17.01], [-5.7, 5.7, 17.01], [-3.8, 5.7, 18.35], [-3.8, 1.9, 18.35], [-7.55, 7.59, 19.69], [-3.85, 0.01, 19.7], [-1.9, 7.59, 20.95], [-5.71, 0.03, 21.14], [-5.58, 1.96, 22.5], [-5.85, 5.7, 22.49], [-3.86, 5.26, 23.66], [-3.56, 1.67, 23.73], [-3.21, 7.21, 24.59], [-5.33, 0.19, 35.77], [-3.04, 7.03, 35.84], [-3.05, 7.03, 33.51], [-5.32, 0.19, 33.54], [-5.32, 0.19, 31.2], [-3.04, 7.03, 31.2], [-3.03, 7.02, 28.86], [-5.32, 0.19, 28.87], [-5.38, 0.21, 26.68], [-3.03, 7.07, 26.55], [-2.29, 1.71, 35.77], [-0.01, 0.95, 35.84], [-0.01, 0.95, 33.51], [-2.29, 1.71, 33.54], [-2.28, 1.71, 31.2], [-0.01, 0.95, 31.2], [-0.03, 0.95, 28.91], [-2.29, 1.72, 28.82], [-2.31, 1.73, 26.57], [-7.58, 0.9, 26.66], [-3.81, 4.75, 35.77], [-1.52, 3.99, 35.84], [-1.53, 3.99, 33.51], [-3.81, 4.75, 33.54], [-3.8, 4.75, 31.2], [-1.52, 3.99, 31.2], [-1.53, 4.01, 28.85], [-3.79, 4.76, 28.83], [-3.89, 4.74, 26.53], [-1.53, 3.97, 26.49], [-0.77, 6.27, 35.77], [-6.08, 5.51, 35.84], [-6.08, 5.51, 33.51], [-0.77, 6.27, 33.54], [-0.77, 6.27, 31.2], [-6.08, 5.51, 31.2], [-6.08, 5.5, 28.9], [-0.77, 6.25, 28.84], [-0.67, 6.31, 26.56], [-6.06, 5.51, 26.61], [-6.84, 3.23, 35.77], [-4.56, 2.47, 35.84], [-4.56, 2.47, 33.51], [-6.84, 3.23, 33.54], [-6.84, 3.23, 31.2], [-4.56, 2.47, 31.2], [-4.55, 2.48, 28.9], [-6.86, 3.23, 28.86], [-6.78, 3.16, 26.63], [-4.61, 2.5, 26.64]], "relaxed_positions_A": [[-5.7, 1.9, 7.36], [-0.21, 1.9, 7.56], [-7.39, 5.7, 7.56], [-0.0, 0.0, 8.95], [-0.0, 3.8, 8.95], [-5.7, 3.78, 10.3], [-1.9, 3.82, 10.3], [-5.7, 1.9, 11.66], [-1.9, 1.9, 11.64], [0.0, 1.9, 12.98], [0.0, 5.7, 12.98], [-3.8, 3.8, 14.32], [0.0, 3.8, 14.32], [-5.7, 3.8, 15.66], [-1.9, 3.8, 15.66], [-5.7, 1.9, 17.01], [-1.9, 1.9, 17.01], [0.0, 1.9, 18.35], [0.0, 5.7, 18.35], [-3.82, 3.8, 19.69], [-7.56, 3.79, 19.68], [-5.7, 3.83, 21.06], [-1.89, 3.75, 20.97], [-2.02, 5.67, 22.22], [-1.73, 1.85, 22.34], [-7.5, 2.17, 23.79], [-0.28, 6.03, 23.74], [-1.05, 4.02, 24.55], [-1.9, 5.7, 7.36], [-4.01, 5.7, 7.56], [-3.59, 1.9, 7.56], [-3.8, 3.8, 8.95], [-3.8, 0.0, 8.95], [-1.9, 7.58, 10.3], [-5.7, 0.02, 10.3], [-1.9, 5.7, 11.66], [-5.7, 5.7, 11.64], [-3.8, 5.7, 12.98], [-3.8, 1.9, 12.98], [0.0, 0.0, 14.32], [-3.8, 0.0, 14.32], [-1.9, 0.0, 15.66], [-5.7, 0.0, 15.66], [-1.9, 5.7, 17.01], [-5.7, 5.7, 17.01], [-3.8, 5.7, 18.35], [-3.8, 1.9, 18.35], [-7.54, 7.59, 19.7], [-3.85, 0.01, 19.7], [-1.9, 7.59, 20.95], [-5.7, 0.03, 21.14], [-5.57, 1.98, 22.5], [-5.87, 5.7, 22.49], [-3.88, 5.27, 23.67], [-3.54, 1.71, 23.77], [-3.21, 7.21, 24.57], [-5.32, 0.19, 35.78], [-3.04, 7.02, 35.85], [-3.04, 7.03, 33.52], [-5.32, 0.19, 33.55], [-5.32, 0.19, 31.21], [-3.04, 7.03, 31.21], [-3.03, 7.01, 28.87], [-5.31, 0.18, 28.87], [-5.38, 0.21, 26.68], [-3.02, 7.06, 26.56], [-2.29, 1.71, 35.78], [-0.0, 0.95, 35.85], [-0.01, 0.95, 33.52], [-2.29, 1.71, 33.55], [-2.28, 1.71, 31.21], [-0.01, 0.95, 31.21], [-0.03, 0.96, 28.9], [-2.29, 1.72, 28.84], [-2.31, 1.72, 26.56], [-7.57, 0.88, 26.68], [-3.81, 4.75, 35.78], [-1.52, 3.98, 35.85], [-1.53, 3.99, 33.52], [-3.81, 4.74, 33.55], [-3.8, 4.75, 31.21], [-1.52, 3.99, 31.21], [-1.52, 4.01, 28.85], [-3.79, 4.76, 28.85], [-3.87, 4.75, 26.53], [-1.54, 3.96, 26.51], [-0.77, 6.26, 35.78], [-6.08, 5.5, 35.85], [-6.08, 5.51, 33.52], [-0.77, 6.26, 33.55], [-0.76, 6.27, 31.21], [-6.08, 5.51, 31.21], [-6.08, 5.49, 28.89], [-0.78, 6.24, 28.86], [-0.68, 6.3, 26.57], [-6.06, 5.5, 26.63], [-6.84, 3.23, 35.78], [-4.56, 2.46, 35.85], [-4.56, 2.47, 33.52], [-6.84, 3.23, 33.55], [-6.84, 3.23, 31.21], [-4.56, 2.47, 31.21], [-4.54, 2.48, 28.89], [-6.86, 3.23, 28.87], [-6.78, 3.17, 26.62], [-4.63, 2.49, 26.66]], "largest_force_eV_per_A": 0.019}, "notes_on_the_results": {"known_limit": "Against measurements of liquid metals on crystals with a gap, this method's works of separation did worse than predicting no change. They are those of ideal, clean faces, and can be many times the measured ones, above all on diamond, SiC and nitrides. Our DFT code often warns that a k-mesh, which is shifted off Γ, lacks the crystal's symmetry. For 107 bulk crystals with that warning, the HSE06 gaps were within 0.1 eV of VASP's. Its effect on the slabs is untested. ", "warnings": ["ZnS's bare levels, and so the dipole, are those of its partly filled plane, and may be far from a real surface's. So may the line-up, where the crystals hardly bond."]}, "run_times": ["structure search with the learned potential PET-MAD and D3 (106 atoms): 170 s on 16 vCPUs (AMD EPYC).", "r²SCAN+rVV10 potentials and edges of a bulk crystal in our DFT code (2 atoms): 4 s on 16 vCPUs (AMD EPYC).", "HSE06 band edges of a bulk crystal in our DFT code (2 atoms): 9 s on 16 vCPUs (Intel Xeon).", "r²SCAN+rVV10 relaxation of a slab in our DFT code, 5 runs (50 to 106 atoms): 17 to 143 s each on 16 vCPUs (AMD EPYC).", "r²SCAN+rVV10 single point of a slab in our DFT code, 5 runs (50 to 106 atoms): 19 to 151 s each on 16 vCPUs (AMD EPYC)."]}